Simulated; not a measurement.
{"formula": "Pb7TeO13", "space_group": "R3m", "property": "effective masses", "method": {"name": "r²SCAN without spin–orbit coupling or phonons, as the bare bands' conductivity masses, averaged over each edge's carriers at 300 K", "program": "The DFT code and BoltzTraP2 26.3.1", "known_error": "We have no test on bands as narrow as its holes', whose masses depend strongly on the functional, and whose real carriers often hop as small polarons, while in our tests the electrons' masses of 12 semiconductors were 8% off HSE06's."}, "notes": ["A carrier's mass is the harmonic mean over directions.", "The distance to the next band is the least at one k-point, among the states within 0.1 eV of the edge.", "Spin–orbit coupling on its heavy atoms can change the masses markedly.", "Values are capped at 50 mₑ. A heavier mass is only rough, and the interpolation's noise can make it far too light.", "Coordinates of k are in the reciprocal axes of the conventional cell.", "The remaining notes are on the crystal's structure and ground state.", "The gap in r²SCAN is typically 20 to 30% too narrow, by our tests."], "caution": "Some of these results are doubtful; see the notes after them.", "values": {"electron_mass_mₑ": 0.53, "electron_masses_by_direction_mₑ": {"in the ab plane": 0.47, "along c": 0.7}, "electron_density_of_states_mass_mₑ": 0.52, "effective_density_of_conduction_states_at_300_K_per_cm3": 9.4e+18, "conduction_bottom_at": "Γ", "distance_to_the_next_conduction_band_eV": 0.76, "hole_mass_mₑ": 3.6, "hole_masses_by_direction_mₑ": {"in the ab plane": 2.4, "along c": "over 50"}, "hole_density_of_states_mass_mₑ": 11, "effective_density_of_valence_states_at_300_K_per_cm3": 9e+20, "valence_top_at": "near k = (0.35, 0.3, 0.5)", "distance_to_the_next_valence_band_eV": 0.03}, "structure": {"cell": {"a": 7.633, "c": 19.23}, "sites": [["Pb", "3a", 0, 0, 0], ["Pb", "9b", 0.1665, 0.8335, 0.3274], ["Pb", "9b", 0.1671, 0.8329, 0.8284], ["Te", "3a", 0, 0, 0.4932], ["O", "3a", 0, 0, 0.126], ["O", "9b", 0.1225, 0.8775, 0.4389], ["O", "9b", 0.14, 0.86, 0.6941], ["O", "9b", 0.1957, 0.8043, 0.9606], ["O", "9b", 0.2097, 0.7903, 0.2143]], "relaxed_in": "r²SCAN", "starting_structure": "a guess, made by putting other elements into another crystal's structure, and relaxing or resizing it with learned potentials"}, "ground_state": {"method": "r²SCAN", "program": "dft", "energy_above_hull_meV_per_atom": 0, "magnetic_order": "none"}, "notes_on_the_results": {"notes": ["Holes, whose edge lies at a point near k = (0.35, 0.3, 0.5): 2.41 mₑ in the ab plane and 270 along c, with a harmonic mean of 3.60. Their density-of-states mass, with all bands and valleys, is 10.9 mₑ. At the edge's own wavevector, the next band lies 0.18 eV lower. Among the states within 0.1 eV of the edge, that vertical distance falls to about 0.03 eV.", "HSE06 puts the valence top near k = (0.33, 0.33, 0), so the holes' masses may differ from these."]}, "run_times": {"this_property": ["r²SCAN single point with band energies, 2 runs (21 atoms, 3×3×3 k-mesh): 14 s (bands at 1 k-point) and 36 s (bands at 28 k-points) on 4 vCPUs (Intel Xeon).", "r²SCAN single point with band energies, 4 runs (21 atoms, 3×3×3 k-mesh): from 35 s (bands at 172 k-points) to 62 s (bands at 320 k-points) on 16 vCPUs (Intel Xeon), summing to 3.1 min.", "BoltzTraP2, band interpolation and Boltzmann transport (21 atoms, 5 bands, 328 irreducible k-points): 3 s on 4 vCPUs (AMD EPYC).", "Together these used 53 vCPU-minutes."]}}